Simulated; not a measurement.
{"step": "SiC* → C* + Si*", "face": "Rh(111)", "method": "r²SCAN+rVV10 single points in two plane-wave PAW programs, our DFT code and VASP 6.6.1 (at 600 eV, mostly on its GW or hard potentials, with real-space projectors and from a rough start in RPBE), on a saddle and the minima on its two sides, as rev-vdW-DF2 made them from a learned potential's path. They share the slab of 64 atoms, the k-mesh and the smearing. Both values are without spin, so that they can be compared. rev-vdW-DF2 found no moment at the saddle, though r²SCAN may have a lower, magnetic state. The minima needn't be the lowest states of the reactants and products, and a star marks what is adsorbed. This tests the programs, and says nothing of the functional's own error.", "bonded": {"before": "C to 3 Rh; Si to 3 Rh", "top": "C to 3 Rh; Si to 3 Rh", "after": "C to 3 Rh; Si to 3 Rh"}, "top_above_the_minimum_before_it_eV": {"our DFT code": 0.217, "VASP": 0.219, "difference": "0.002 eV, 0.9% of their mean size"}, "top_above_the_minimum_after_it_eV": {"our DFT code": 0.535, "VASP": 0.53, "difference": "0.005 eV, 0.9% of their mean size"}, "run_times": ["r²SCAN+rVV10 single point on a slab in our DFT code, with a search for lower electronic states, 3 runs (66 atoms): 149 to 715 s each on 16 vCPUs (Intel Xeon)."]}